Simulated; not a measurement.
{"formula": "CuCoPdS4", "space_group": "Imma", "property": "plasma frequency and Fermi velocity", "method": {"name": "r²SCAN", "program": "The DFT code and BoltzTraP2 26.3.1", "known_error": "In our tests on 28 metals, its plasma frequencies missed the measured ones by 13% in the median and were mostly too high, most of all in the magnets Fe and FeSn, at 1.7 and 2.6 times the measured."}, "notes": ["BoltzTraP2 interpolated the bands from 1000 irreducible k-points. The sums over the Fermi surface are at 300 K, without spin–orbit coupling. The plasma frequency is Drude's, unscreened. All electrons are taken to have one mean free path λ, which isn't calculated. Correlations that make electrons heavier are left out.", "The remaining notes are on the crystal's structure and ground state.", "r²SCAN puts Cu's and Ag's filled d levels too high, so such a compound's gap is typically 0.6 to 1.1 eV too narrow, and can close."], "caution": "Some of these results are doubtful; see the notes after them.", "structure": {"cell": {"a": 6.787, "b": 6.916, "c": 9.705}, "sites": [["Cu", "4e", 0, 0.25, 0.6287], ["Pd", "4a", 0, 0, 0], ["Co", "4c", 0.25, 0.25, 0.25], ["S", "8h", 0, 0.0299, 0.2454], ["S", "8i", 0.2388, 0.25, 0.0175]], "relaxed_in": "r²SCAN", "starting_structure": "a guess, made by putting other elements into a known structure and scaling its cell"}, "values": {"plasma_frequency_eV": 0.27, "rms_fermi_velocity_1e5_m_per_s": 1.48, "resistivity_times_mean_free_path_1e-16_ohm_m2": null, "lowest_plasma_frequency_eV": 0.25, "highest_plasma_frequency_eV": 0.3, "resistivity_times_mean_free_path_along_best_axis_1e-16_ohm_m2": 969, "resistivity_times_mean_free_path_along_worst_axis_1e-16_ohm_m2": null}, "ground_state": {"method": "r²SCAN", "program": "dft", "energy_above_hull_meV_per_atom": 0, "magnetic_order": "none"}, "notes_on_the_results": {"notes": ["The plasma frequency is 0.30 eV along a, 0.26 along b and 0.25 along c, with a root mean square of 0.27. On their own k-mesh, these sums have 0.020 states per eV and atom at the Fermi level.", "The resistivity times λ is 969 × 10⁻¹⁶ Ω m² along a, 1300 along b and 1300 along c, with a harmonic mean of 1200. A product of over 999 isn't given as a value, since it is only rough, and the k-mesh's noise can make it far too low.", "In this method it has few carriers, whose number rests on a slight overlap of the bands, so these figures are only rough."]}, "run_times": {"this_property": ["r²SCAN single point with band energies, 7 runs (14 atoms, 192 k-points): from 9 s (bands at 64 k-points) to 65 s (bands at 1,000 k-points) on 16 vCPUs (AMD EPYC), summing to 3.1 min.", "BoltzTraP2, band interpolation and Boltzmann transport, 4 runs (14 atoms, 5 bands): from 2 s (64 irreducible k-points) to 7 s (1,000 irreducible k-points) on 4 vCPUs (AMD EPYC), summing to 15 s.", "Together these used 51 vCPU-minutes."]}}